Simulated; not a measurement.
{"material": "amorphous Si₅₆Ta₃₂Al₁₂ oxynitride with 40% N", "family": "silicate, aluminate and oxynitride glasses", "design": {"Al": 12, "Mg": 0, "Sr": 0, "La": 0, "Y": 0, "Sc": 0, "Ta": 32, "Ti": 0, "nitrogen": 40}, "nominal_atomic_percent": {"Si": 20.36, "Ta": 11.64, "Al": 4.36, "O": 38.18, "N": 25.45}, "method": "One small cell of this glass, which a learned potential quenched from the melt. r²SCAN in the DFT code relaxed the atoms without spin, in a cell whose volume the potential had set, and HSE06 was run on the result. A gap lies between a cell's highest filled and lowest empty levels at Γ, so tail and defect states count. The formation energy is from the elements' crystals and O₂ and N₂ molecules, with no correction. The quench is many orders of magnitude faster than any real melt's, and the glass has no hydrogen or pores, so a deposited film may be denser or lighter. This composition may crystallise, unmix or lose nitrogen when it is really melted.", "check_against_measurements": "None of these values has been checked against measurements.", "atoms_in_the_cell": {"Al": 4, "N": 20, "O": 31, "Si": 15, "Ta": 10}, "shows_crystalline_order": false, "formation_energy_ev_per_atom": -2.104, "r2scan_gap_ev": 2.142, "hse06_gap_ev": 3.047, "relaxation": {"converged": true, "steps": 8, "energy_change_ev": -0.277, "largest_force_left_ev_per_angstrom": 0.032}, "structure_from_the_learned_potential": {"cubic_cell_side_angstrom": 10.258, "positions_angstrom": {"Al": [[6.562, 0.203, 2.793], [1.735, 5.32, 9.705], [1.821, 10.177, 9.566], [5.16, 3.217, 0.085]], "N": [[0.405, 0.376, 8.576], [3.443, 4.016, 6.268], [3.666, 7.244, 7.595], [3.41, 6.177, 9.828], [2.118, 0.454, 1.02], [8.0, 0.651, 1.579], [8.864, 6.879, 4.942], [10.113, 10.008, 2.32], [4.5, 8.318, 0.075], [1.113, 8.921, 6.488], [7.558, 8.877, 3.066], [8.394, 1.292, 7.126], [1.51, 7.373, 4.402], [7.964, 4.06, 5.373], [1.438, 3.648, 0.272], [8.983, 8.47, 8.275], [2.048, 10.138, 3.912], [6.39, 7.233, 5.035], [6.751, 0.312, 9.384], [8.943, 2.31, 9.638]], "O": [[5.027, 4.204, 8.963], [6.465, 6.683, 9.798], [1.895, 8.159, 1.888], [0.025, 5.752, 9.797], [3.91, 1.849, 4.647], [2.931, 5.724, 2.689], [0.255, 3.017, 7.685], [8.224, 5.07, 0.557], [9.097, 1.61, 4.163], [0.322, 5.983, 2.838], [5.28, 5.965, 1.731], [5.564, 5.787, 6.753], [5.842, 2.757, 6.093], [4.06, 1.84, 10.102], [8.741, 8.082, 0.693], [9.678, 2.76, 1.984], [5.875, 9.05, 7.376], [7.88, 9.364, 5.696], [6.659, 2.67, 0.601], [4.865, 4.282, 3.953], [2.085, 2.437, 2.964], [6.538, 1.344, 4.063], [1.525, 8.344, 9.186], [1.473, 2.156, 5.484], [5.199, 0.188, 1.712], [8.197, 5.874, 7.821], [3.687, 8.677, 5.243], [4.146, 3.68, 1.513], [1.989, 4.954, 7.998], [0.527, 5.025, 5.391], [3.403, 9.825, 8.834]], "Si": [[7.604, 1.48, 0.093], [3.228, 7.95, 9.109], [1.526, 9.727, 2.314], [0.357, 9.013, 7.911], [0.124, 6.351, 4.488], [9.321, 1.288, 2.614], [9.682, 1.709, 8.198], [7.752, 8.161, 4.578], [2.012, 8.836, 5.137], [8.667, 9.22, 1.834], [4.987, 6.703, 0.288], [2.372, 1.504, 4.296], [4.571, 3.227, 5.227], [1.755, 6.83, 2.82], [4.336, 4.944, 2.58]], "Ta": [[7.685, 9.734, 7.603], [4.933, 10.218, 10.137], [7.528, 5.732, 6.045], [1.458, 3.805, 6.434], [2.554, 2.387, 1.151], [9.654, 3.819, 0.416], [8.397, 6.642, 9.634], [4.981, 7.83, 6.276], [7.631, 2.17, 5.403], [4.005, 5.239, 7.799]]}}, "structure_relaxed_by_dft": {"cubic_cell_side_angstrom": 10.258, "positions_angstrom": {"Al": [[6.565, 0.177, 2.809], [1.745, 5.283, 9.709], [1.841, 10.208, 9.566], [5.155, 3.228, 0.1]], "N": [[0.408, 0.418, 8.612], [3.431, 4.025, 6.258], [3.655, 7.213, 7.561], [3.394, 6.177, 9.813], [2.11, 0.476, 1.033], [8.001, 0.624, 1.581], [8.878, 6.91, 4.982], [10.114, 9.973, 2.324], [4.497, 8.313, 0.003], [1.145, 9.047, 6.486], [7.554, 8.845, 3.048], [8.398, 1.279, 7.107], [1.535, 7.403, 4.423], [8.002, 4.044, 5.373], [1.417, 3.609, 0.262], [8.997, 8.496, 8.213], [2.063, 10.146, 3.911], [6.385, 7.155, 5.034], [6.741, 0.311, 9.388], [8.909, 2.326, 9.644]], "O": [[5.024, 4.226, 8.998], [6.46, 6.684, 9.798], [1.91, 8.161, 1.896], [0.029, 5.704, 9.847], [3.896, 1.871, 4.628], [2.917, 5.728, 2.68], [0.234, 3.036, 7.681], [8.207, 5.037, 0.533], [9.087, 1.567, 4.178], [0.324, 6.033, 2.858], [5.278, 5.969, 1.725], [5.613, 5.752, 6.785], [5.846, 2.758, 6.062], [4.042, 1.85, 10.104], [8.741, 8.052, 0.668], [9.666, 2.729, 1.991], [5.887, 8.978, 7.425], [7.781, 9.363, 5.666], [6.628, 2.645, 0.658], [4.844, 4.308, 3.96], [2.052, 2.422, 2.952], [6.536, 1.347, 4.053], [1.531, 8.388, 9.176], [1.476, 2.193, 5.469], [5.215, 0.128, 1.696], [8.217, 5.864, 7.856], [3.735, 8.734, 5.273], [4.133, 3.687, 1.523], [1.989, 4.936, 8.003], [0.562, 5.055, 5.374], [3.42, 9.858, 8.819]], "Si": [[7.574, 1.468, 0.116], [3.231, 7.977, 9.054], [1.535, 9.726, 2.319], [0.371, 9.072, 7.893], [0.138, 6.391, 4.507], [9.31, 1.251, 2.628], [9.677, 1.723, 8.194], [7.709, 8.133, 4.568], [2.052, 8.857, 5.162], [8.661, 9.19, 1.81], [4.964, 6.709, 0.285], [2.366, 1.51, 4.296], [4.559, 3.233, 5.227], [1.77, 6.851, 2.846], [4.329, 4.959, 2.581]], "Ta": [[7.692, 9.72, 7.559], [4.957, 10.225, 10.129], [7.559, 5.719, 6.043], [1.448, 3.825, 6.439], [2.562, 2.382, 1.158], [9.643, 3.791, 0.438], [8.382, 6.601, 9.632], [5.01, 7.819, 6.276], [7.63, 2.171, 5.395], [4.024, 5.251, 7.794]]}}, "run_times": ["a learned potential's quench at 7 K/ps in LAMMPS, 4 melts to a run, 4 runs (399 to 402 atoms): 3,254 to 3,425 s each on 4 vCPUs (Intel Xeon).", "a learned potential's quench of 6 small cells in LAMMPS (82 atoms): 207 s on 4 vCPUs (Intel Xeon).", "r²SCAN relaxation, 6 runs (80 to 83 atoms): 28 to 120 s each on 16 vCPUs (AMD EPYC, Intel Xeon).", "r²SCAN single point, 6 runs (80 to 83 atoms): 7 to 24 s each on 16 vCPUs (AMD EPYC, Intel Xeon).", "HSE06 single point, 6 runs (80 to 83 atoms): 15 to 33 s each on 16 vCPUs (AMD EPYC, Intel Xeon)."]}